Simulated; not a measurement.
{"series": "Adsorption of the chlorosilanes on bare β-Si₃N₄(10-10)", "what_changes": "the number of Cl", "about": "These values are gathered from the members' own records, and the series may have further members that aren't given here. A pair of members is compared in the methods that have both. The methods disagree on it if two put it in opposite orders, each by more than any stated margin, and it's otherwise too close to tell if one is within that margin. Signs are counted likewise. A percentage is null where the mean size is within the margin. Agreement between methods doesn't show that they're right.", "quantities": [{"quantity": "adsorption energy, in eV", "methods_and_checks": ["Plane-wave PAW DFT, with one adsorbate in a periodic slab's cell. A learned potential proposed the poses, r²SCAN+rVV10 relaxed the best, and the other functionals took its lowest structure, which they relaxed again on metals and left as it was elsewhere, so another form may be lower in them. Each value is for the lowest structure found in which the adsorbate stays whole, counted from the clean slab and the free adsorbate, and is negative for binding. A member that reacted in every start, or in effect in its lowest structure, is missing. Reactions weren't searched for and no barrier was calculated, so a member with no remark on a lower product may be only metastable too. Members can also differ in their cell, as each one's coverage shows, and unlike surfaces in their slab's thickness and in how fully they're ended."], "members": [{"member": "SiH4", "note": "0.8 per nm²; H partly bonded to the surface's Si at 1.76 Å; the search also met a lower product of a reaction, at -3.73 eV in r²SCAN+rVV10; its class is unchecked against measurements", "r²SCAN+rVV10": -0.64, "rev-vdW-DF2": -0.6, "RPBE-D3": -0.57, "HSE06-D3": -0.75, "ωB97M-V": -0.64}, {"member": "SiH2Cl2", "note": "0.8 per nm²; Cl bonded to the surface's Si at 2.33 Å, with 2 Si–N bonds of the slab opened; the search also met a lower product of a reaction, at -4.17 eV in r²SCAN+rVV10; its class is unchecked against measurements", "r²SCAN+rVV10": -0.91, "rev-vdW-DF2": -0.84, "RPBE-D3": -0.78, "HSE06-D3": -1.06, "ωB97M-V": -1.0}, {"member": "SiCl4", "note": "0.8 per nm²; Cl bonded to the surface's Si at 2.39 Å; the search also met a lower product of a reaction, at -6.64 eV in r²SCAN+rVV10; its class is unchecked against measurements", "r²SCAN+rVV10": -0.8, "rev-vdW-DF2": -0.75, "RPBE-D3": -0.73, "HSE06-D3": -1.0, "ωB97M-V": -0.87}], "agreement": {"margin": 0.05, "all methods": {"on_each_member's_sign": {"agree": 3, "disagree": 0}, "on_each_pair's_order": {"agree": 2, "disagree": 0, "too_close_to_tell": 1}}, "rev-vdW-DF2 against r²SCAN+rVV10": {"on_each_member's_sign": {"agree": 3, "disagree": 0}, "on_each_pair's_order": {"agree": 3, "disagree": 0}, "mean_difference": 0.0533, "mean_absolute_difference_as_percent_of_the_mean_size": 6.8, "mean_absolute_difference_in_changes_between_members_as_percent_of_their_mean_size": 11.1}, "RPBE-D3 against r²SCAN+rVV10": {"on_each_member's_sign": {"agree": 3, "disagree": 0}, "on_each_pair's_order": {"agree": 2, "disagree": 0, "too_close_to_tell": 1}, "mean_difference": 0.09, "mean_absolute_difference_as_percent_of_the_mean_size": 11.5, "mean_absolute_difference_in_changes_between_members_as_percent_of_their_mean_size": 22.2}, "HSE06-D3 against r²SCAN+rVV10": {"on_each_member's_sign": {"agree": 3, "disagree": 0}, "on_each_pair's_order": {"agree": 3, "disagree": 0}, "mean_difference": -0.153, "mean_absolute_difference_as_percent_of_the_mean_size": 19.6, "mean_absolute_difference_in_changes_between_members_as_percent_of_their_mean_size": 33.3}, "ωB97M-V against r²SCAN+rVV10": {"on_each_member's_sign": {"agree": 3, "disagree": 0}, "on_each_pair's_order": {"agree": 3, "disagree": 0}, "mean_difference": -0.0533, "mean_absolute_difference_as_percent_of_the_mean_size": 6.8, "mean_absolute_difference_in_changes_between_members_as_percent_of_their_mean_size": 33.3}}}]}